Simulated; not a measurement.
{"series": "Adsorption of the compounds MMe3 on α-cristobalite SiO₂(101) with 4.9 Si–CH₃ per nm²", "what_changes": "the central atom M", "about": "These values are gathered from the members' own records, and the series may have further members that aren't given here. A pair of members is compared in the methods that have both. The methods disagree on it if two put it in opposite orders, each by more than any stated margin, and it's otherwise too close to tell if one is within that margin. Signs are counted likewise. A percentage is null where the mean size is within the margin. Agreement between methods doesn't show that they're right.", "quantities": [{"quantity": "adsorption energy, in eV", "methods_and_checks": ["Plane-wave PAW DFT, with one adsorbate in a periodic slab's cell. A learned potential proposed the poses, r²SCAN+rVV10 relaxed the best, and the other functionals took its lowest structure, which they relaxed again on metals and left as it was elsewhere, so another form may be lower in them. Each value is for the lowest structure found in which the adsorbate stays whole, counted from the clean slab and the free adsorbate, and is negative for binding. A member that reacted in every start, or in effect in its lowest structure, is missing. Reactions weren't searched for and no barrier was calculated, so a member with no remark on a lower product may be only metastable too. Members can also differ in their cell, as each one's coverage shows, and unlike surfaces in their slab's thickness and in how fully they're ended."], "members": [{"member": "AlMe3", "note": "0.6 per nm²; no bond to the surface; counted from the monomer, though its vapour can be largely dimers; its class is unchecked against measurements", "r²SCAN+rVV10": -0.42, "rev-vdW-DF2": -0.36, "RPBE-D3": -0.41, "HSE06-D3": -0.48, "ωB97M-V": -0.45}, {"member": "GaMe3", "note": "0.6 per nm²; no bond to the surface; its class is unchecked against measurements", "r²SCAN+rVV10": -0.4, "rev-vdW-DF2": -0.35, "RPBE-D3": -0.46, "HSE06-D3": -0.47, "ωB97M-V": -0.45}, {"member": "InMe3", "note": "0.6 per nm²; no bond to the surface; its class is unchecked against measurements", "r²SCAN+rVV10": -0.5, "rev-vdW-DF2": -0.4, "RPBE-D3": -0.53, "HSE06-D3": -0.56, "ωB97M-V": -0.55}], "agreement": {"margin": 0.05, "all methods": {"on_each_member's_sign": {"agree": 3, "disagree": 0}, "on_each_pair's_order": {"agree": 0, "disagree": 0, "too_close_to_tell": 3}}, "rev-vdW-DF2 against r²SCAN+rVV10": {"on_each_member's_sign": {"agree": 3, "disagree": 0}, "on_each_pair's_order": {"agree": 0, "disagree": 0, "too_close_to_tell": 3}, "mean_difference": 0.07, "mean_absolute_difference_as_percent_of_the_mean_size": 15.9, "mean_absolute_difference_in_changes_between_members_as_percent_of_their_mean_size": 50.0}, "RPBE-D3 against r²SCAN+rVV10": {"on_each_member's_sign": {"agree": 3, "disagree": 0}, "on_each_pair's_order": {"agree": 2, "disagree": 0, "too_close_to_tell": 1}, "mean_difference": -0.0267, "mean_absolute_difference_as_percent_of_the_mean_size": 7.6, "mean_absolute_difference_in_changes_between_members_as_percent_of_their_mean_size": 70.0}, "HSE06-D3 against r²SCAN+rVV10": {"on_each_member's_sign": {"agree": 3, "disagree": 0}, "on_each_pair's_order": {"agree": 2, "disagree": 0, "too_close_to_tell": 1}, "mean_difference": -0.0633, "mean_absolute_difference_as_percent_of_the_mean_size": 14.4, "mean_absolute_difference_in_changes_between_members_as_percent_of_their_mean_size": 10.0}, "ωB97M-V against r²SCAN+rVV10": {"on_each_member's_sign": {"agree": 3, "disagree": 0}, "on_each_pair's_order": {"agree": 2, "disagree": 0, "too_close_to_tell": 1}, "mean_difference": -0.0433, "mean_absolute_difference_as_percent_of_the_mean_size": 9.8, "mean_absolute_difference_in_changes_between_members_as_percent_of_their_mean_size": 20.0}}}]}